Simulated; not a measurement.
{"material": "amorphous Ta₄₄Al₂₆Si₂₀Ti₁₀ oxide", "family": "silicate, aluminate and oxynitride glasses", "design": {"Al": 26, "Mg": 0, "Sr": 0, "La": 0, "Y": 0, "Sc": 0, "Ta": 44, "Ti": 10, "nitrogen": 0}, "nominal_atomic_percent": {"Ta": 14.24, "Al": 8.41, "Si": 6.47, "Ti": 3.24, "O": 67.64}, "method": "One small cell of this glass, which a learned potential quenched from the melt. r²SCAN in the DFT code relaxed the atoms without spin, in a cell whose volume the potential had set, and HSE06 was run on the result. A gap lies between a cell's highest filled and lowest empty levels at Γ, so tail and defect states count. The formation energy is from the elements' crystals and O₂ and N₂ molecules, with no correction. The quench is many orders of magnitude faster than any real melt's, and the glass has no hydrogen or pores, so a deposited film may be denser or lighter. This composition may crystallise or unmix when it is really melted.", "check_against_measurements": "None of these values has been checked against measurements.", "atoms_in_the_cell": {"Al": 6, "O": 55, "Si": 5, "Ta": 12, "Ti": 3}, "shows_crystalline_order": false, "formation_energy_ev_per_atom": -3.002, "r2scan_gap_ev": 2.825, "hse06_gap_ev": 4.063, "relaxation": {"converged": true, "steps": 11, "energy_change_ev": -0.304, "largest_force_left_ev_per_angstrom": 0.016}, "structure_from_the_learned_potential": {"cubic_cell_side_angstrom": 10.659, "positions_angstrom": {"Al": [[9.198, 7.027, 10.642], [7.361, 1.381, 9.506], [6.697, 10.239, 6.821], [8.911, 10.047, 4.534], [0.859, 2.495, 6.198], [4.725, 3.116, 3.852]], "O": [[6.47, 5.529, 8.067], [7.625, 5.553, 2.88], [10.135, 9.636, 5.73], [5.01, 0.027, 6.442], [0.876, 8.441, 8.177], [1.804, 8.547, 2.183], [1.342, 0.818, 2.523], [0.593, 10.519, 0.154], [2.393, 3.908, 10.216], [7.547, 6.5, 5.438], [8.654, 7.118, 8.996], [5.043, 4.365, 10.595], [10.251, 3.239, 1.808], [7.241, 3.125, 6.12], [2.03, 6.084, 6.794], [7.574, 0.246, 5.365], [8.961, 3.49, 3.911], [2.448, 6.757, 4.318], [7.265, 0.591, 8.027], [9.406, 0.999, 3.884], [9.494, 5.324, 0.661], [8.276, 9.152, 3.236], [8.069, 7.796, 1.015], [2.933, 10.606, 8.184], [3.801, 3.349, 2.367], [4.987, 9.628, 9.746], [8.987, 5.256, 7.086], [6.281, 2.241, 3.616], [0.227, 4.761, 9.037], [7.102, 8.541, 7.059], [3.833, 0.073, 1.118], [1.721, 0.938, 6.241], [3.957, 2.316, 5.226], [0.918, 2.933, 4.499], [9.831, 2.562, 6.694], [0.009, 0.349, 8.319], [1.489, 4.956, 1.561], [5.99, 1.266, 10.591], [1.952, 3.249, 7.317], [10.598, 6.183, 3.193], [6.114, 7.724, 2.889], [4.008, 4.915, 8.119], [5.277, 4.733, 4.216], [0.177, 7.658, 0.047], [0.323, 2.301, 10.119], [2.228, 9.025, 5.855], [3.553, 6.219, 1.802], [7.396, 3.154, 8.956], [4.871, 7.189, 5.355], [2.52, 8.92, 10.114], [3.825, 8.118, 7.855], [8.838, 0.898, 10.271], [6.325, 9.78, 1.414], [2.178, 6.476, 9.5], [4.721, 2.42, 8.047]], "Si": [[10.361, 0.824, 9.837], [3.644, 9.331, 8.907], [5.336, 10.553, 0.416], [7.251, 8.624, 2.105], [1.331, 7.824, 9.621]], "Ta": [[0.47, 4.047, 0.101], [7.716, 6.779, 7.419], [9.325, 4.943, 2.637], [2.022, 10.196, 1.308], [3.172, 7.439, 6.111], [6.206, 6.326, 4.177], [5.51, 4.022, 8.844], [3.758, 1.335, 6.805], [2.108, 4.901, 8.28], [1.854, 6.662, 2.617], [7.773, 2.126, 4.632], [0.844, 9.934, 6.946]], "Ti": [[8.52, 3.577, 7.374], [3.504, 4.505, 1.075], [0.131, 2.076, 3.199]]}}, "structure_relaxed_by_dft": {"cubic_cell_side_angstrom": 10.659, "positions_angstrom": {"Al": [[9.233, 7.041, 10.632], [7.367, 1.391, 9.535], [6.726, 10.268, 6.857], [8.92, 10.043, 4.533], [0.886, 2.516, 6.152], [4.739, 3.122, 3.856]], "O": [[6.378, 5.646, 8.266], [7.662, 5.562, 2.93], [10.136, 9.657, 5.756], [5.022, 0.077, 6.518], [0.878, 8.453, 8.174], [1.812, 8.571, 2.231], [1.354, 0.818, 2.5], [0.598, 10.487, 0.136], [2.414, 3.931, 10.182], [7.47, 6.53, 5.501], [8.704, 7.139, 8.975], [5.03, 4.314, 10.63], [10.285, 3.243, 1.753], [7.256, 3.1, 6.093], [1.993, 6.105, 6.801], [7.582, 0.245, 5.36], [9.0, 3.426, 3.825], [2.379, 6.708, 4.321], [7.336, 0.618, 8.046], [9.416, 0.969, 3.855], [9.535, 5.327, 0.63], [8.277, 9.142, 3.24], [8.096, 7.788, 1.005], [2.892, 10.579, 8.156], [3.788, 3.346, 2.375], [4.993, 9.661, 9.698], [8.844, 5.199, 7.143], [6.292, 2.229, 3.599], [0.234, 4.709, 8.998], [7.043, 8.549, 7.135], [3.816, 0.059, 1.091], [1.722, 0.938, 6.221], [3.991, 2.319, 5.244], [0.944, 2.897, 4.434], [9.875, 2.563, 6.667], [10.618, 0.326, 8.316], [1.537, 4.968, 1.539], [5.99, 1.263, 10.604], [1.995, 3.27, 7.256], [10.576, 6.176, 3.145], [6.138, 7.682, 2.854], [4.01, 4.893, 8.115], [5.299, 4.735, 4.217], [0.212, 7.662, 0.055], [0.375, 2.269, 10.07], [2.216, 9.016, 5.819], [3.556, 6.227, 1.893], [7.371, 3.171, 8.957], [4.809, 7.239, 5.301], [2.547, 8.897, 10.134], [3.804, 8.121, 7.837], [8.853, 0.935, 10.319], [6.339, 9.761, 1.384], [2.156, 6.463, 9.472], [4.696, 2.407, 8.104]], "Si": [[10.357, 0.811, 9.842], [3.632, 9.331, 8.906], [5.333, 10.538, 0.395], [7.263, 8.608, 2.094], [1.348, 7.83, 9.606]], "Ta": [[0.528, 4.021, 0.047], [7.637, 6.792, 7.506], [9.316, 4.939, 2.568], [2.012, 10.196, 1.32], [3.143, 7.46, 6.126], [6.187, 6.357, 4.201], [5.491, 4.018, 8.898], [3.755, 1.36, 6.827], [2.13, 4.906, 8.256], [1.827, 6.677, 2.623], [7.788, 2.114, 4.615], [0.858, 9.965, 6.963]], "Ti": [[8.535, 3.513, 7.388], [3.476, 4.545, 1.129], [0.088, 2.081, 3.164]]}}, "run_times": ["a learned potential's quench at 7 K/ps in LAMMPS, 4 melts to a run, 4 runs (398 to 399 atoms): 3,572 to 4,182 s each on 4 vCPUs (AMD EPYC).", "a learned potential's quench of 6 small cells in LAMMPS (80 atoms): 170 s on 4 vCPUs (AMD EPYC).", "r²SCAN relaxation, 6 runs (78 to 81 atoms): 54 to 126 s each on 16 vCPUs (Intel Xeon).", "r²SCAN single point, 6 runs (78 to 81 atoms): 8 to 20 s each on 16 vCPUs (AMD EPYC, Intel Xeon).", "HSE06 single point, 6 runs (78 to 81 atoms): 25 to 41 s each on 16 vCPUs (Intel Xeon)."]}